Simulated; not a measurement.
{"material": "amorphous Si₇₁Al₂₉ oxynitride with 37% N", "family": "silicate, aluminate and oxynitride glasses", "design": {"Al": 29, "Mg": 0, "Sr": 0, "La": 0, "Y": 0, "Sc": 0, "Ta": 0, "Ti": 0, "nitrogen": 37}, "nominal_atomic_percent": {"Si": 27.68, "Al": 11.3, "O": 38.44, "N": 22.58}, "method": "One small cell of this glass, which a learned potential quenched from the melt. r²SCAN in the DFT code relaxed the atoms without spin, in a cell whose volume the potential had set, and HSE06 was run on the result. A gap lies between a cell's highest filled and lowest empty levels at Γ, so tail and defect states count. The formation energy is from the elements' crystals and O₂ and N₂ molecules, with no correction. The quench is many orders of magnitude faster than any real melt's, and the glass has no hydrogen or pores, so a deposited film may be denser or lighter. This composition may crystallise, unmix or lose nitrogen when it is really melted.", "check_against_measurements": "None of these values has been checked against measurements.", "atoms_in_the_cell": {"Al": 9, "N": 19, "O": 31, "Si": 23}, "shows_crystalline_order": false, "formation_energy_ev_per_atom": -2.138, "r2scan_gap_ev": 3.803, "hse06_gap_ev": 4.724, "relaxation": {"converged": true, "steps": 6, "energy_change_ev": -0.108, "largest_force_left_ev_per_angstrom": 0.038}, "structure_from_the_learned_potential": {"cubic_cell_side_angstrom": 10.008, "positions_angstrom": {"Al": [[1.449, 3.297, 3.766], [6.493, 6.458, 7.314], [9.915, 4.96, 1.475], [8.988, 8.857, 7.731], [9.077, 5.428, 4.209], [4.835, 8.231, 5.582], [7.686, 2.481, 0.655], [1.308, 7.41, 5.574], [8.42, 7.318, 9.861]], "N": [[0.571, 1.217, 0.068], [2.381, 9.928, 8.428], [4.656, 6.166, 7.61], [2.554, 4.94, 7.361], [4.959, 5.991, 3.295], [4.667, 9.651, 6.692], [2.97, 3.849, 2.628], [4.352, 8.759, 3.843], [9.88, 8.546, 9.488], [7.33, 4.823, 7.564], [5.284, 0.328, 1.449], [1.211, 2.423, 8.007], [3.162, 6.883, 5.266], [7.352, 4.433, 4.77], [5.905, 2.409, 6.494], [4.193, 4.122, 5.14], [8.618, 2.981, 9.228], [3.312, 2.188, 0.131], [6.237, 7.05, 5.589]], "O": [[6.005, 2.712, 0.437], [0.073, 6.694, 1.931], [4.676, 1.392, 4.218], [0.098, 4.362, 3.189], [7.237, 0.175, 6.401], [9.993, 4.743, 7.677], [0.089, 6.303, 5.213], [7.635, 1.832, 4.117], [1.296, 1.494, 3.691], [3.525, 4.989, 0.029], [7.313, 8.194, 0.87], [7.834, 6.365, 3.322], [1.268, 3.613, 5.478], [9.087, 0.567, 7.95], [2.069, 9.839, 5.718], [3.364, 1.88, 6.541], [5.581, 0.827, 8.805], [8.788, 5.556, 9.959], [8.085, 3.438, 2.071], [2.523, 7.28, 2.481], [1.173, 4.075, 0.675], [8.19, 0.564, 1.002], [0.512, 9.259, 1.902], [0.646, 8.154, 7.133], [2.385, 7.187, 9.009], [8.509, 2.588, 6.356], [6.768, 9.621, 3.204], [7.755, 7.589, 8.146], [0.959, 8.539, 4.099], [5.677, 3.434, 3.0], [9.501, 0.277, 5.22]], "Si": [[1.453, 8.447, 8.602], [8.214, 1.206, 5.524], [6.879, 9.567, 1.565], [4.496, 2.457, 5.515], [1.249, 3.874, 7.069], [0.991, 7.846, 2.547], [3.305, 5.826, 8.649], [5.135, 0.11, 3.24], [9.734, 1.867, 8.67], [2.763, 3.787, 0.896], [3.114, 0.291, 6.882], [0.978, 0.21, 4.573], [4.961, 1.53, 0.199], [7.194, 3.616, 6.386], [2.04, 1.466, 9.224], [9.787, 9.891, 0.621], [8.672, 4.537, 8.581], [3.749, 7.219, 3.572], [5.872, 0.764, 7.19], [4.388, 4.351, 3.411], [6.508, 6.132, 4.213], [7.218, 3.265, 3.449], [3.731, 5.47, 6.224]]}}, "structure_relaxed_by_dft": {"cubic_cell_side_angstrom": 10.008, "positions_angstrom": {"Al": [[1.448, 3.307, 3.754], [6.499, 6.465, 7.318], [9.982, 5.005, 1.435], [9.016, 8.838, 7.765], [9.084, 5.427, 4.204], [4.814, 8.199, 5.603], [7.667, 2.496, 0.66], [1.321, 7.404, 5.581], [8.477, 7.316, 9.908]], "N": [[0.566, 1.234, 0.066], [2.364, 9.941, 8.417], [4.655, 6.183, 7.607], [2.552, 4.93, 7.369], [4.968, 5.982, 3.304], [4.647, 9.654, 6.68], [2.966, 3.845, 2.612], [4.358, 8.746, 3.843], [9.908, 8.561, 9.513], [7.317, 4.822, 7.567], [5.316, 0.34, 1.45], [1.19, 2.45, 8.016], [3.176, 6.89, 5.279], [7.337, 4.442, 4.767], [5.881, 2.409, 6.492], [4.164, 4.114, 5.136], [8.606, 2.972, 9.223], [3.317, 2.199, 0.109], [6.252, 7.051, 5.593]], "O": [[5.99, 2.726, 0.423], [0.07, 6.755, 1.85], [4.667, 1.37, 4.226], [0.114, 4.403, 3.141], [7.212, 0.177, 6.399], [9.975, 4.743, 7.662], [0.107, 6.304, 5.196], [7.595, 1.82, 4.139], [1.314, 1.49, 3.703], [3.563, 4.992, 0.031], [7.344, 8.182, 0.896], [7.851, 6.379, 3.332], [1.207, 3.612, 5.467], [9.089, 0.545, 7.95], [2.047, 9.807, 5.727], [3.318, 1.878, 6.523], [5.59, 0.829, 8.798], [8.805, 5.545, 9.953], [8.069, 3.379, 2.103], [2.502, 7.249, 2.503], [1.208, 4.1, 0.624], [8.206, 0.553, 1.006], [0.58, 9.304, 1.906], [0.656, 8.118, 7.161], [2.403, 7.185, 9.013], [8.485, 2.592, 6.369], [6.762, 9.58, 3.205], [7.784, 7.585, 8.187], [0.938, 8.538, 4.098], [5.659, 3.407, 3.005], [9.488, 0.309, 5.216]], "Si": [[1.468, 8.441, 8.619], [8.189, 1.211, 5.536], [6.895, 9.559, 1.578], [4.481, 2.45, 5.515], [1.24, 3.886, 7.058], [0.997, 7.866, 2.539], [3.321, 5.815, 8.648], [5.14, 0.1, 3.24], [9.723, 1.859, 8.66], [2.786, 3.797, 0.879], [3.094, 0.295, 6.866], [0.968, 0.209, 4.575], [4.964, 1.529, 0.187], [7.17, 3.618, 6.382], [2.03, 1.486, 9.215], [9.807, 9.91, 0.638], [8.66, 4.527, 8.572], [3.752, 7.211, 3.57], [5.852, 0.761, 7.183], [4.382, 4.35, 3.405], [6.523, 6.131, 4.22], [7.194, 3.251, 3.462], [3.732, 5.462, 6.237]]}}, "run_times": ["a learned potential's quench at 7 K/ps in LAMMPS, 4 melts to a run, 4 runs (400 to 403 atoms): 3,351 to 3,750 s each on 4 vCPUs (Intel Xeon).", "a learned potential's quench of 6 small cells in LAMMPS (82 atoms): 225 s on 4 vCPUs (AMD EPYC).", "r²SCAN relaxation, 6 runs (77 to 82 atoms): 11 to 77 s each on 16 vCPUs (AMD EPYC, Intel Xeon).", "r²SCAN single point, 6 runs (77 to 82 atoms): 6 to 16 s each on 16 vCPUs (AMD EPYC, Intel Xeon).", "HSE06 single point, 6 runs (77 to 82 atoms): 12 to 22 s each on 16 vCPUs (AMD EPYC, Intel Xeon)."]}